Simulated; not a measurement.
{"material": "Fm-3m PbSe(100) on Pnma PbBr₂(100)", "family": "junctions of semiconductors and insulators", "design": {"substrate": "PbBr2", "film": "PbSe", "fit": 1}, "method": "One abrupt interface between two stoichiometric slabs in vacuum, at 0 K, with the film strained to the substrate. Indices are on the axes of each space group's standard setting. Each crystal was relaxed beforehand in r²SCAN+rVV10 in VASP. The learned potential PET-MAD ranked its faces and endings, and with D3 chose the arrangement, and but for magnetic metals and some other magnets set the film's thinning and inner displacements and each slab's far face, which DFT holds as they are. r²SCAN+rVV10 in our DFT code (PAW, 480 eV, dipole correction) relaxed up to 6 Å on each side of the interface, and the same atoms of each slab alone, for up to three pairs of endings. The values are those of the pair with the highest work of separation less the cost of its two cuts, which is the potential's less what the bare slabs gain in DFT. Band edges are those of the unstrained bulk crystals in HSE06, plus any spin–orbit shift, lined up by the atoms' potentials in each slab's middle, and followed to the interface along any field there. The spin–orbit shifts of PbBr₂ and PbSe are HSE06's own, on that build. They're how far the whole zone's edges move, against the mean potential, when the coupling is turned on.", "check_against_measurements": {"summary": "The valence offsets were compared with published measurements on 103 pairs, whatever face was measured, and the conduction offsets on 40, many of them derived from measured gaps. They were 0.91 and 0.93 eV off (root mean square). Half of the valence offsets were within 0.38 eV, but 19 missed by over 1 eV, and the worst by 3.9 eV. Sorted afterwards, those with a face that is said to be made neutral by a partly filled plane, or with a warning of a field, did no better than predicting no change, and those with a gap of over 6 eV were about 1.2 eV off. The work and the dipole are unchecked. About a fifth of the library was added after this comparison: most of its magnets, ordered alloys and semimetals, every crystal of over 24 atoms, and those with Pr, Nd or a noble gas.", "properties": {"valence offset": {"bar": "missed, with a mean error in a change of 0.92 eV, against a bar of 0.35 and 1.76 for predicting no change", "least_change_taken_as_resolved": "0.95 eV"}, "conduction offset": {"bar": "missed, with a mean error in a change of 0.70 eV, against a bar of 0.35 and 1.42 for predicting no change", "least_change_taken_as_resolved": "0.95 eV"}}}, "known_limit": "Our DFT code often warns that a k-mesh, which is shifted off Γ, lacks the crystal's symmetry. For 107 bulk crystals with that warning, the HSE06 gaps were within 0.1 eV of VASP's. Its effect on the slabs is untested.", "warnings": ["Nothing tests how far the two crystals would react in time, or whether this interface could be grown. Other faces, endings or oxygen contents can give very different values."], "caution": "Some of these results are doubtful; see the notes after them.", "substrate": {"formula": "PbBr2", "space_group": "Pnma", "lattice_lengths_A": [8.011, 4.732, 9.574], "face": "(100)", "cells_in_the_ending": 1, "outer_planes_before_relaxing": "Br, Br at 1.3 Å, Pb₂ at 2.1 Å (the cut goes through a plane of Br₂, and leaves it partly filled, with Br)", "on_the_relaxed_bare_face": "each element's outermost atom lies at a depth of 0.0 Å for Br and 1.7 Å for Pb", "hse06_gap_eV": 3.39, "r2scan_rvv10_gap_without_spin_orbit_coupling_eV": 3.55, "spin_orbit_coupling_included": true, "bare_ionisation_energy_eV": 7.91, "bare_electron_affinity_eV": 4.52}, "film": {"formula": "PbSe", "space_group": "Fm-3m", "lattice_lengths_A": [6.145, 6.145, 6.145], "face": "(100)", "cells_in_the_ending": 1, "outer_planes_before_relaxing": "PbSe, PbSe at 3.1 Å", "on_the_relaxed_bare_face": "each element's outermost atom lies at a depth of 0.0 Å for Se and 0.1 Å for Pb", "note": "The lattice lengths are the unstrained crystal's, and the bare levels the strained film's.", "hse06_gap_eV": 0.15, "r2scan_rvv10_gap_without_spin_orbit_coupling_eV": 0.57, "spin_orbit_coupling_included": true, "bare_ionisation_energy_eV": 4.46, "bare_electron_affinity_eV": 4.3}, "fit": "5 cells of PbSe(100) on 2 of PbBr₂(100), with [031] along [010], in 90.6 Å² and 140 atoms; the film is strained by −1.5% and −2.6% in the plane and +0.7% along its normal", "values": {"valence_offset_eV": 2.49, "conduction_offset_eV": -0.75, "work_of_separation_J_per_m2": 0.35, "shortest_distance_across_A": 2.8, "interface_dipole_eV": -0.97, "alignment": "straddling (type I), with the lower conduction edge in PbSe and the higher valence edge in PbSe"}, "standard_errors": {}, "definitions": {"valence_offset_eV": "The film's valence edge less the substrate's.", "conduction_offset_eV": "The film's conduction edge less the substrate's.", "work_of_separation_J_per_m2": "The energy to part the interface into two relaxed slabs, with the film still strained.", "shortest_distance_across_A": "The shortest distance between an atom of the substrate and one of the film.", "interface_dipole_eV": "How far joining raises the film's levels against the substrate's, from where a common vacuum level puts them."}, "search": ["the learned potential PET-MAD, with D3's dispersion, relaxed 32 placings of 2 pairs of endings, and has a work of separation of 0.30 J/m² for this one", "PbBr₂ ends, before relaxing and in one cell of its face, in Br, Br at 1.3 Å, Pb₂ at 2.1 Å (the cut goes through a plane of Br₂, and leaves it partly filled, with Br)", "PbSe ends, before relaxing and in one cell of its face, in PbSe, PbSe at 3.1 Å"], "other_endings": ["in the same DFT with PbBr₂ ending in Br, Pb at 1.0 Å, Br₂ at 2.9 Å (the cut goes through a plane of Pb₂, and leaves it partly filled, with Pb), which ranks 0.13 J/m² behind: valence offset +2.46 eV, conduction offset −0.78 eV, dipole −0.59 eV and work of separation 0.20 J/m², with a bare ionisation energy of 7.51 eV for PbBr₂ and Pb–Br nearest across (its joined cell's furthest atom, of Br, moved 0.95 Å)"], "bonding": "shortest distance across 2.80 Å (Se–Pb, the film's atom first); contacts within 1.17 times their covalent radii and 0.7 Å of both atoms' shortest: Se–Pb 1.1 per nm² at 2.80 Å", "structure": {"cell_A": [[9.463, 0.0, 0.0], [0.0, 9.574, 0.0], [0.0, 0.0, 57.6]], "symbols": "Br Br Pb Pb Br Br Br Br Pb Pb Br Br Br Br Pb Pb Br Br Br Br Pb Pb Br Br Br Br Pb Pb Br Br Br Br Pb Pb Br Br Br Br Pb Pb Br Br Br Br Pb Pb Br Br Br Br Pb Pb Br Br Br Br Pb Pb Br Br Pb Se Pb Se Pb Se Pb Se Pb Se Pb Se Pb Se Pb Se Pb Se Pb Se Pb Se Pb Se Pb Se Pb Se Pb Se Pb Se Pb Se Pb Se Pb Se Pb Se Pb Se Pb Se Pb Se Pb Se Pb Se Pb Se Pb Se Pb Se Pb Se Pb Se Pb Se Pb Se Pb Se Pb Se Pb Se Pb Se Pb Se Pb Se Pb Se Pb Se", "substrate_atoms": 60, "positions_from_the_learned_potential_A": [[3.58, 6.45, 6.58], [1.19, 9.35, 7.49], [1.25, 6.34, 8.35], [3.55, 1.09, 8.91], [3.55, 4.07, 9.31], [3.54, 8.07, 10.42], [1.18, 1.62, 10.88], [1.18, 5.55, 11.76], [1.18, 8.7, 12.5], [3.55, 3.92, 12.76], [3.55, 0.75, 13.49], [3.55, 6.34, 14.49], [1.18, 3.23, 14.78], [1.18, 8.82, 15.77], [1.18, 5.66, 16.51], [3.55, 0.87, 16.76], [3.55, 4.04, 17.5], [3.55, 8.02, 18.5], [1.18, 1.55, 18.78], [1.18, 5.54, 19.78], [1.18, 8.7, 20.51], [3.55, 3.92, 20.77], [3.59, 0.71, 21.58], [3.66, 6.41, 22.45], [1.25, 3.23, 22.91], [1.14, 8.87, 24.09], [1.21, 5.96, 24.31], [3.44, 1.12, 24.62], [3.37, 5.99, 26.3], [1.26, 1.96, 26.5], [8.31, 6.45, 6.58], [5.93, 9.35, 7.49], [5.98, 6.34, 8.35], [8.28, 1.09, 8.91], [8.28, 4.07, 9.31], [8.28, 8.07, 10.42], [5.92, 1.62, 10.88], [5.92, 5.55, 11.76], [5.91, 8.7, 12.5], [8.28, 3.92, 12.76], [8.28, 0.75, 13.49], [8.28, 6.34, 14.49], [5.91, 3.23, 14.78], [5.91, 8.82, 15.77], [5.91, 5.66, 16.51], [8.28, 0.87, 16.76], [8.28, 4.04, 17.5], [8.28, 8.02, 18.5], [5.91, 1.55, 18.78], [5.91, 5.54, 19.78], [5.91, 8.7, 20.51], [8.28, 3.92, 20.77], [8.24, 0.69, 21.66], [8.18, 6.4, 22.46], [5.95, 3.29, 22.83], [5.86, 8.85, 24.68], [5.78, 5.86, 24.61], [8.12, 1.96, 25.03], [8.41, 4.82, 25.99], [5.5, 2.66, 26.35], [0.54, 7.56, 51.0], [1.49, 0.86, 51.02], [1.48, 0.86, 48.1], [0.54, 7.56, 48.09], [0.53, 7.56, 44.9], [1.48, 0.86, 44.9], [1.48, 0.86, 41.8], [0.53, 7.56, 41.8], [0.53, 7.56, 38.71], [1.48, 0.86, 38.71], [1.48, 0.86, 35.61], [0.53, 7.56, 35.61], [0.53, 7.56, 32.36], [1.47, 0.86, 32.51], [1.46, 0.87, 29.52], [0.53, 7.56, 29.43], [2.43, 3.73, 51.0], [3.38, 6.6, 51.02], [3.38, 6.6, 48.1], [2.43, 3.73, 48.09], [2.43, 3.74, 44.9], [3.37, 6.61, 44.9], [3.37, 6.61, 41.8], [2.43, 3.74, 41.8], [2.43, 3.74, 38.71], [3.37, 6.61, 38.71], [3.37, 6.61, 35.61], [2.43, 3.74, 35.61], [2.42, 3.74, 32.44], [3.37, 6.62, 32.5], [3.36, 6.59, 29.5], [2.43, 3.74, 29.58], [6.21, 5.64, 51.0], [7.17, 8.52, 51.02], [7.16, 8.52, 48.1], [6.22, 5.64, 48.09], [6.21, 5.65, 44.9], [7.16, 8.52, 44.9], [7.16, 8.52, 41.8], [6.21, 5.65, 41.8], [6.21, 5.65, 38.71], [7.16, 8.52, 38.71], [7.16, 8.52, 35.61], [6.21, 5.65, 35.61], [6.2, 5.64, 32.38], [7.15, 8.52, 32.4], [7.13, 8.5, 29.47], [6.21, 5.65, 29.46], [8.11, 1.81, 51.0], [9.06, 4.69, 51.02], [9.05, 4.69, 48.1], [8.11, 1.81, 48.09], [8.1, 1.82, 44.9], [9.05, 4.69, 44.9], [9.05, 4.69, 41.8], [8.1, 1.82, 41.8], [8.1, 1.82, 38.71], [9.05, 4.69, 38.71], [9.05, 4.69, 35.61], [8.1, 1.82, 35.61], [8.1, 1.83, 32.39], [9.04, 4.69, 32.43], [9.05, 4.68, 29.45], [8.09, 1.81, 29.45], [4.32, 9.47, 51.0], [5.27, 2.77, 51.02], [5.27, 2.77, 48.1], [4.32, 9.47, 48.09], [4.32, 9.48, 44.9], [5.27, 2.78, 44.9], [5.27, 2.78, 41.8], [4.32, 9.48, 41.8], [4.32, 9.48, 38.71], [5.27, 2.78, 38.71], [5.27, 2.78, 35.61], [4.32, 9.48, 35.61], [4.3, 9.48, 32.38], [5.26, 2.78, 32.53], [5.25, 2.77, 29.52], [4.31, 9.48, 29.44]], "relaxed_positions_A": [[3.58, 6.45, 6.58], [1.19, 9.35, 7.49], [1.25, 6.34, 8.35], [3.55, 1.09, 8.91], [3.55, 4.07, 9.31], [3.54, 8.07, 10.42], [1.18, 1.62, 10.88], [1.18, 5.55, 11.76], [1.18, 8.7, 12.5], [3.55, 3.92, 12.76], [3.55, 0.75, 13.49], [3.55, 6.34, 14.49], [1.18, 3.23, 14.78], [1.18, 8.82, 15.77], [1.18, 5.66, 16.51], [3.55, 0.87, 16.76], [3.55, 4.04, 17.5], [3.55, 8.02, 18.5], [1.18, 1.55, 18.78], [1.18, 5.54, 19.78], [1.18, 8.7, 20.51], [3.55, 3.92, 20.77], [3.59, 0.7, 21.51], [3.68, 6.45, 22.43], [1.33, 3.24, 22.78], [1.15, 8.85, 24.0], [1.21, 5.94, 24.25], [3.56, 0.98, 24.56], [3.3, 6.22, 26.27], [1.57, 2.06, 26.41], [8.31, 6.45, 6.58], [5.93, 9.35, 7.49], [5.98, 6.34, 8.35], [8.28, 1.09, 8.91], [8.28, 4.07, 9.31], [8.28, 8.07, 10.42], [5.92, 1.62, 10.88], [5.92, 5.55, 11.76], [5.91, 8.7, 12.5], [8.28, 3.92, 12.76], [8.28, 0.75, 13.49], [8.28, 6.34, 14.49], [5.91, 3.23, 14.78], [5.91, 8.82, 15.77], [5.91, 5.66, 16.51], [8.28, 0.87, 16.76], [8.28, 4.04, 17.5], [8.28, 8.02, 18.5], [5.91, 1.55, 18.78], [5.91, 5.54, 19.78], [5.91, 8.7, 20.51], [8.28, 3.92, 20.77], [8.23, 0.67, 21.58], [8.13, 6.39, 22.46], [5.85, 3.27, 22.75], [5.99, 8.8, 24.98], [5.77, 5.74, 24.64], [8.05, 1.89, 26.14], [8.44, 4.9, 26.09], [5.22, 2.99, 26.26], [0.5, 7.59, 50.89], [1.45, 0.89, 50.9], [1.44, 0.89, 47.98], [0.5, 7.59, 47.98], [0.49, 7.6, 44.78], [1.44, 0.9, 44.78], [1.44, 0.9, 41.68], [0.49, 7.6, 41.68], [0.49, 7.6, 38.59], [1.44, 0.9, 38.59], [1.44, 0.9, 35.49], [0.49, 7.6, 35.49], [0.51, 7.59, 32.31], [1.42, 0.89, 32.39], [1.5, 0.92, 29.38], [0.49, 7.6, 29.31], [2.39, 3.76, 50.89], [3.34, 6.64, 50.9], [3.34, 6.63, 47.98], [2.39, 3.76, 47.98], [2.39, 3.77, 44.78], [3.33, 6.64, 44.78], [3.33, 6.64, 41.68], [2.39, 3.77, 41.68], [2.39, 3.77, 38.59], [3.33, 6.64, 38.59], [3.33, 6.64, 35.49], [2.39, 3.77, 35.49], [2.4, 3.77, 32.38], [3.33, 6.65, 32.41], [3.33, 6.64, 29.4], [2.38, 3.79, 29.48], [6.18, 5.68, 50.89], [7.13, 8.55, 50.9], [7.12, 8.55, 47.98], [6.18, 5.68, 47.98], [6.17, 5.68, 44.78], [7.12, 8.56, 44.78], [7.12, 8.56, 41.68], [6.17, 5.68, 41.68], [6.17, 5.68, 38.59], [7.12, 8.56, 38.59], [7.12, 8.56, 35.49], [6.17, 5.68, 35.49], [6.16, 5.67, 32.33], [7.12, 8.57, 32.29], [7.08, 8.47, 29.35], [6.17, 5.66, 29.35], [8.07, 1.85, 50.89], [9.02, 4.72, 50.9], [9.01, 4.72, 47.98], [8.07, 1.85, 47.98], [8.06, 1.85, 44.78], [9.01, 4.73, 44.78], [9.01, 4.73, 41.68], [8.06, 1.85, 41.68], [8.06, 1.85, 38.59], [9.01, 4.73, 38.59], [9.01, 4.73, 35.49], [8.06, 1.85, 35.49], [8.07, 1.86, 32.48], [9.0, 4.71, 32.36], [9.03, 4.79, 29.37], [8.04, 1.83, 28.94], [4.28, 9.51, 50.89], [5.23, 2.81, 50.9], [5.23, 2.8, 47.98], [4.28, 9.51, 47.98], [4.28, 9.51, 44.78], [5.23, 2.81, 44.78], [5.23, 2.81, 41.68], [4.28, 9.51, 41.68], [4.28, 9.51, 38.59], [5.23, 2.81, 38.59], [5.23, 2.81, 35.49], [4.28, 9.51, 35.49], [4.27, 9.51, 32.31], [5.25, 2.8, 32.41], [5.16, 2.82, 29.4], [4.27, 9.51, 29.31]], "largest_force_eV_per_A": 0.063}, "notes_on_the_results": {"warnings": ["PbBr₂'s bare levels, and so the dipole, are those of its partly filled plane, and may be far from a real surface's. So may the line-up, where the crystals hardly bond.", "Spin–orbit coupling may close or invert PbSe's gap, so its edges may be out by a few tenths of an eV.", "The joined cell has rearranged, moving an atom of Br in PbBr₂ by 2.3 Å, and another search could end elsewhere.", "The comparison with measurements had no search of the whole zone, and took every spin–orbit shift from r²SCAN, so it doesn't test how the edges of PbBr₂ and PbSe are found here."]}, "run_times": ["structure search with the learned potential PET-MAD and D3 (140 atoms): 227 s on 16 vCPUs (AMD EPYC).", "r²SCAN+rVV10 potentials and edges of a bulk crystal in our DFT code, 2 runs (2 to 12 atoms): 4 to 5 s each on 16 vCPUs (AMD EPYC).", "HSE06 band edges of a bulk crystal in our DFT code, 2 runs (2 to 12 atoms): 6 to 11 s each on 16 vCPUs (AMD EPYC).", "r²SCAN+rVV10 relaxation of a slab in our DFT code, 5 runs (60 to 140 atoms): 22 to 1,949 s each on 16 vCPUs (AMD EPYC, Intel Xeon).", "r²SCAN+rVV10 single point of a slab in our DFT code, 5 runs (60 to 140 atoms): 24 to 149 s each on 16 vCPUs (AMD EPYC, Intel Xeon).", "HSE06 band edges of PbBr₂, at listed points and over the zone, in our DFT code (12 atoms): 16 s on 16 vCPUs (AMD EPYC).", "HSE06 band edges of PbBr₂ over the zone, without and with spin–orbit coupling, each started from r²SCAN, in our DFT code (12 atoms): 86 s on 16 vCPUs (Intel Xeon).", "HSE06 band edges of PbSe, at listed points and over the zone, in our DFT code (2 atoms): 9 s on 16 vCPUs (Intel Xeon).", "HSE06 band edges of PbSe over the zone, without and with spin–orbit coupling, each started from r²SCAN, in our DFT code (2 atoms): 41 s on 16 vCPUs (Intel Xeon)."]}